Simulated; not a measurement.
{"material": "F-43m GaP(111)B on R-3 YI₃(0001)", "family": "junctions of semiconductors and insulators", "design": {"substrate": "YI3", "film": "GaP", "fit": 1}, "method": "One abrupt interface between two stoichiometric slabs in vacuum, at 0 K, with the film strained to the substrate. Indices are on the axes of each space group's standard setting. Each crystal was relaxed beforehand in r²SCAN+rVV10 in VASP. The learned potential PET-MAD ranked its faces and endings, and with D3 chose the arrangement, and but for magnetic metals and some other magnets set the film's thinning and inner displacements and each slab's far face, which DFT holds as they are. r²SCAN+rVV10 in our DFT code (PAW, 480 eV, dipole correction) relaxed up to 6 Å on each side of the interface, and the same atoms of each slab alone, for up to three pairs of endings. The values are those of the pair with the highest work of separation less the cost of its two cuts, which is the potential's less what the bare slabs gain in DFT. Band edges are those of the unstrained bulk crystals in HSE06, plus any spin–orbit shift from r²SCAN in VASP, lined up by the atoms' potentials in each slab's middle, and followed to the interface along any field there.", "check_against_measurements": {"summary": "The valence offsets were compared with published measurements on 103 pairs, whatever face was measured, and the conduction offsets on 40, many of them derived from measured gaps. They were 0.91 and 0.93 eV off (root mean square). Half of the valence offsets were within 0.38 eV, but 19 missed by over 1 eV, and the worst by 3.9 eV. Sorted afterwards, those with a face that is said to be made neutral by a partly filled plane, or with a warning of a field, did no better than predicting no change, and those with a gap of over 6 eV were about 1.2 eV off. The work and the dipole are unchecked. About a fifth of the library was added after this comparison: most of its magnets, ordered alloys and semimetals, every crystal of over 24 atoms, and those with Pr, Nd or a noble gas.", "properties": {"valence offset": {"bar": "missed, with a mean error in a change of 0.92 eV, against a bar of 0.35 and 1.76 for predicting no change", "least_change_taken_as_resolved": "0.95 eV"}, "conduction offset": {"bar": "missed, with a mean error in a change of 0.70 eV, against a bar of 0.35 and 1.42 for predicting no change", "least_change_taken_as_resolved": "0.95 eV"}}}, "known_limit": "Our DFT code often warns that a k-mesh, which is shifted off Γ, lacks the crystal's symmetry. For 107 bulk crystals with that warning, the HSE06 gaps were within 0.1 eV of VASP's. Its effect on the slabs is untested.", "warnings": ["Nothing tests how far the two crystals would react in time, or whether this interface could be grown. Other faces, endings or oxygen contents can give very different values."], "caution": "Some of these results are doubtful; see the notes after them.", "substrate": {"formula": "YI3", "space_group": "R-3", "lattice_lengths_A": [7.508, 7.508, 20.867], "face": "(0001)", "cells_in_the_ending": 1, "outer_planes_before_relaxing": "I₃, Y₂ at 1.8 Å", "on_the_relaxed_bare_face": "each element's outermost atom lies at a depth of 0.0 Å for I and 1.7 Å for Y", "hse06_gap_eV": 3.38, "r2scan_rvv10_gap_without_spin_orbit_coupling_eV": 3.11, "spin_orbit_coupling_included": true, "bare_ionisation_energy_eV": 6.66, "bare_electron_affinity_eV": 3.28}, "film": {"formula": "GaP", "space_group": "F-43m", "lattice_lengths_A": [5.434, 5.434, 5.434], "face": "(111)B", "cells_in_the_ending": 4, "outer_planes_before_relaxing": "Ga, P₄ at 2.4 Å", "on_the_relaxed_bare_face": "each element's outermost atom lies at a depth of 0.0 Å for Ga and 1.0 Å for P", "note": "The lattice lengths are the unstrained crystal's, and the bare levels the strained film's.", "hse06_gap_eV": 2.21, "r2scan_rvv10_gap_without_spin_orbit_coupling_eV": 1.79, "spin_orbit_coupling_included": true, "bare_ionisation_energy_eV": 5.07, "bare_electron_affinity_eV": 2.86}, "fit": "4 cells of GaP(111)B on 1 of YI₃(0001), with [01-1] along [1-210], in 48.8 Å² and 88 atoms; the film is strained by −2.3% and −2.3% in the plane and +1.2% along its normal", "values": {"valence_offset_eV": 2.45, "conduction_offset_eV": 1.28, "work_of_separation_J_per_m2": 0.25, "shortest_distance_across_A": 2.91, "interface_dipole_eV": 0.86, "alignment": "staggered (type II), with the lower conduction edge in YI₃ and the higher valence edge in GaP"}, "standard_errors": {}, "definitions": {"valence_offset_eV": "The film's valence edge less the substrate's.", "conduction_offset_eV": "The film's conduction edge less the substrate's.", "work_of_separation_J_per_m2": "The energy to part the interface into two relaxed slabs, with the film still strained.", "shortest_distance_across_A": "The shortest distance between an atom of the substrate and one of the film.", "interface_dipole_eV": "How far joining raises the film's levels against the substrate's, from where a common vacuum level puts them."}, "search": ["the learned potential PET-MAD, with D3's dispersion, relaxed 32 placings of 2 pairs of endings, and has a work of separation of 0.27 J/m² for this one", "YI₃ ends, before relaxing and in one cell of its face, in I₃, Y₂ at 1.8 Å", "GaP(111)B is made neutral by a partly filled outer plane, and ends, before relaxing and in 4 cells of its face, in Ga, P₄ at 2.4 Å"], "other_endings": ["in the same DFT with GaP ending in P₃, Ga₄ at 0.8 Å, which ranks 0.16 J/m² behind: valence offset +0.43 eV, conduction offset −0.74 eV, dipole +0.26 eV and work of separation 0.21 J/m², with a bare ionisation energy of 6.49 eV for GaP and P–I nearest across (its joined cell's furthest atom, of Ga, moved 0.45 Å; less sure, for states deep in a bare slab's gap)"], "bonding": "shortest distance across 2.91 Å (Ga–I, the film's atom first); contacts within 1.17 times their covalent radii and 0.7 Å of both atoms' shortest: Ga–I 2.0 per nm² at 2.91 Å", "structure": {"cell_A": [[7.508, 0.0, 0.0], [-3.754, 6.502, 0.0], [0.0, 0.0, 57.6]], "symbols": "I I I Y Y I I I I I I Y Y I I I I I I Y Y I I I Ga Ga Ga P P P P Ga Ga Ga Ga P P P P Ga Ga Ga Ga P P P P Ga Ga Ga Ga P P P P Ga Ga Ga Ga P P P P Ga Ga Ga Ga P P P P Ga Ga Ga Ga P P P P Ga Ga Ga Ga P P P P Ga", "substrate_atoms": 24, "positions_from_the_learned_potential_A": [[-1.29, 6.43, 6.94], [2.46, 4.4, 6.93], [-1.17, 2.16, 6.93], [3.75, 6.5, 8.69], [-0.01, 4.33, 8.69], [-2.47, 4.4, 10.44], [1.29, 6.43, 10.45], [1.17, 2.17, 10.44], [2.47, 4.27, 13.9], [6.22, 2.23, 13.9], [2.58, 0.01, 13.9], [-0.0, 4.33, 15.64], [3.75, 2.17, 15.66], [1.28, 2.23, 17.4], [-2.46, 4.27, 17.4], [1.18, 6.5, 17.4], [6.28, 2.07, 20.81], [2.47, 0.04, 20.86], [2.59, 4.28, 20.83], [3.86, 2.13, 22.55], [3.74, 6.41, 22.57], [5.06, 0.05, 24.34], [1.26, 2.19, 24.24], [4.94, 4.31, 24.36], [3.28, 4.85, 50.67], [1.54, 1.83, 50.67], [5.02, 1.83, 50.66], [3.28, 0.38, 50.55], [-2.11, 4.06, 50.55], [1.15, 4.06, 50.55], [7.03, 0.67, 50.47], [5.16, 3.92, 48.17], [3.27, 0.66, 48.17], [7.03, 0.67, 48.07], [1.39, 3.93, 48.17], [1.39, 6.08, 47.3], [-0.48, 2.85, 47.3], [3.28, 2.84, 47.32], [-2.35, 6.08, 47.3], [-0.48, 2.83, 44.96], [1.4, 6.08, 44.96], [-2.36, 6.08, 44.96], [3.28, 2.83, 44.96], [3.28, 5.0, 44.14], [1.4, 1.75, 44.14], [5.15, 1.75, 44.14], [-0.48, 5.0, 44.14], [1.4, 1.75, 41.79], [3.28, 5.0, 41.79], [-0.48, 5.0, 41.79], [5.15, 1.75, 41.79], [5.15, 3.92, 40.97], [3.28, 0.66, 40.97], [7.03, 0.66, 40.97], [1.4, 3.92, 40.97], [3.28, 0.66, 38.62], [5.15, 3.92, 38.62], [1.4, 3.92, 38.62], [7.03, 0.66, 38.62], [-0.48, 2.83, 37.79], [1.4, 6.08, 37.79], [-2.36, 6.08, 37.79], [3.28, 2.83, 37.79], [1.4, 6.08, 35.44], [-0.48, 2.83, 35.44], [3.28, 2.83, 35.44], [-2.36, 6.08, 35.44], [1.4, 1.75, 34.62], [3.28, 5.0, 34.62], [-0.48, 5.0, 34.62], [5.15, 1.75, 34.62], [3.32, 4.98, 32.25], [1.4, 1.75, 32.27], [5.15, 1.8, 32.25], [-0.52, 4.98, 32.25], [3.28, 0.66, 31.52], [5.16, 3.92, 31.22], [1.4, 3.93, 31.53], [7.02, 0.66, 31.52], [5.15, 3.93, 28.63], [3.4, 0.6, 29.21], [6.91, 0.6, 29.2], [1.4, 4.05, 29.22], [1.4, 6.08, 28.13], [-0.36, 2.77, 28.28], [3.16, 2.77, 28.28], [-2.35, 6.24, 28.26], [1.4, 1.77, 27.05]], "relaxed_positions_A": [[-1.29, 6.43, 6.94], [2.46, 4.4, 6.93], [-1.17, 2.16, 6.93], [3.75, 6.5, 8.69], [-0.01, 4.33, 8.69], [-2.47, 4.4, 10.44], [1.29, 6.43, 10.45], [1.17, 2.17, 10.44], [2.47, 4.27, 13.9], [6.22, 2.23, 13.9], [2.58, 0.01, 13.9], [0.0, 4.33, 15.64], [3.75, 2.17, 15.66], [1.28, 2.23, 17.4], [-2.46, 4.27, 17.4], [1.18, 6.5, 17.4], [6.28, 2.1, 20.81], [2.49, 0.05, 20.88], [2.6, 4.31, 20.82], [3.86, 2.17, 22.58], [3.73, 6.45, 22.59], [5.07, 0.13, 24.39], [1.23, 2.25, 24.2], [4.89, 4.35, 24.42], [3.28, 4.84, 50.65], [1.54, 1.83, 50.65], [5.02, 1.83, 50.65], [3.28, 0.38, 50.54], [-2.11, 4.06, 50.54], [1.15, 4.06, 50.54], [7.03, 0.66, 50.46], [5.16, 3.92, 48.16], [3.28, 0.65, 48.16], [7.03, 0.66, 48.06], [1.39, 3.92, 48.15], [1.39, 6.07, 47.29], [-0.48, 2.84, 47.28], [3.28, 2.83, 47.31], [-2.35, 6.07, 47.29], [-0.48, 2.82, 44.95], [1.4, 6.08, 44.95], [-2.35, 6.08, 44.95], [3.28, 2.82, 44.95], [3.28, 4.99, 44.13], [1.4, 1.74, 44.13], [5.15, 1.74, 44.13], [-0.48, 4.99, 44.13], [1.4, 1.74, 41.78], [3.28, 4.99, 41.78], [-0.48, 4.99, 41.78], [5.15, 1.74, 41.78], [5.15, 3.91, 40.95], [3.28, 0.66, 40.95], [7.03, 0.66, 40.95], [1.4, 3.91, 40.95], [3.28, 0.66, 38.6], [5.15, 3.91, 38.6], [1.4, 3.91, 38.6], [7.03, 0.66, 38.6], [-0.48, 2.82, 37.78], [1.4, 6.08, 37.78], [-2.35, 6.08, 37.78], [3.28, 2.82, 37.78], [1.4, 6.08, 35.43], [-0.48, 2.82, 35.43], [3.28, 2.82, 35.43], [-2.35, 6.08, 35.43], [1.4, 1.74, 34.61], [3.28, 4.99, 34.61], [-0.48, 4.99, 34.61], [5.15, 1.74, 34.61], [3.31, 4.97, 32.25], [1.4, 1.74, 32.26], [5.15, 1.78, 32.25], [-0.51, 4.97, 32.25], [3.28, 0.65, 31.5], [5.15, 3.91, 31.24], [1.4, 3.92, 31.5], [7.02, 0.65, 31.49], [5.16, 3.91, 28.73], [3.4, 0.59, 29.18], [6.91, 0.59, 29.17], [1.4, 4.04, 29.19], [1.4, 6.06, 28.09], [-0.37, 2.76, 28.26], [3.18, 2.76, 28.27], [-2.35, 6.2, 28.25], [1.41, 1.75, 27.06]], "largest_force_eV_per_A": 0.018}, "notes_on_the_results": {"warnings": ["Alone, the slab of GaP has states deep in its gap, as a face that isn't fully reconstructed does. Its bare levels, the dipole and the work may therefore be far from a real surface's, and so may the line-up where the crystals hardly bond.", "The joined cell has rearranged, moving an atom of Ga in GaP by 2.4 Å, and another search could end elsewhere.", "Alone, the slab of GaP has rearranged, moving an atom of Ga by 2.5 Å, much as in the joined cell. Its bare levels are that slab's, and the work is measured against it."]}, "run_times": ["structure search with the learned potential PET-MAD and D3 (88 atoms): 307 s on 16 vCPUs (AMD EPYC).", "r²SCAN+rVV10 potentials and edges of a bulk crystal in our DFT code, 2 runs (2 to 8 atoms): 3 to 7 s each on 16 vCPUs (AMD EPYC).", "HSE06 band edges of a bulk crystal in our DFT code, 2 runs (2 to 8 atoms): 8 to 19 s each on 16 vCPUs (Intel Xeon).", "r²SCAN+rVV10 relaxation of a slab in our DFT code, 5 runs (24 to 88 atoms): 27 to 345 s each on 16 vCPUs (AMD EPYC).", "r²SCAN+rVV10 single point of a slab in our DFT code, 5 runs (24 to 88 atoms): 18 to 141 s each on 16 vCPUs (AMD EPYC)."]}